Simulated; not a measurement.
{"material": "P4/nmm BiOF(001) on I-4 Cu₂ZnGeTe₄(001)", "family": "junctions of semiconductors and insulators", "design": {"substrate": "Cu2ZnGeTe4", "film": "BiOF", "fit": 1}, "method": "One abrupt interface between two stoichiometric slabs in vacuum, at 0 K, with the film strained to the substrate. Indices are on the axes of each space group's standard setting. Each crystal was relaxed beforehand in r²SCAN+rVV10 in VASP. The learned potential PET-MAD ranked its faces and endings, and with D3 chose the arrangement, and but for magnetic metals and some other magnets set the film's thinning and inner displacements and each slab's far face, which DFT holds as they are. r²SCAN+rVV10 in our DFT code (PAW, 480 eV, dipole correction) relaxed up to 6 Å on each side of the interface, and the same atoms of each slab alone, for up to three pairs of endings. The values are those of the pair with the highest work of separation less the cost of its two cuts, which is the potential's less what the bare slabs gain in DFT. Band edges are those of the unstrained bulk crystals in HSE06, plus any spin–orbit shift from r²SCAN in VASP, lined up by the atoms' potentials in each slab's middle, and followed to the interface along any field there.", "check_against_measurements": {"summary": "The valence offsets were compared with published measurements on 103 pairs, whatever face was measured, and the conduction offsets on 40, many of them derived from measured gaps. They were 0.91 and 0.93 eV off (root mean square). Half of the valence offsets were within 0.38 eV, but 19 missed by over 1 eV, and the worst by 3.9 eV. Sorted afterwards, those with a face that is said to be made neutral by a partly filled plane, or with a warning of a field, did no better than predicting no change, and those with a gap of over 6 eV were about 1.2 eV off. The work and the dipole are unchecked. About a fifth of the library was added after this comparison: most of its magnets, ordered alloys and semimetals, every crystal of over 24 atoms, and those with Pr, Nd or a noble gas.", "properties": {"valence offset": {"bar": "missed, with a mean error in a change of 0.92 eV, against a bar of 0.35 and 1.76 for predicting no change", "least_change_taken_as_resolved": "0.95 eV"}, "conduction offset": {"bar": "missed, with a mean error in a change of 0.70 eV, against a bar of 0.35 and 1.42 for predicting no change", "least_change_taken_as_resolved": "0.95 eV"}}}, "warnings": ["Spin–orbit coupling may close or invert Cu₂ZnGeTe₄'s gap, which these edges don't allow for, so they may be out by a few tenths of an eV.", "Nothing tests how far the two crystals would react in time, or whether this interface could be grown. Other faces, endings or oxygen contents can give very different values."], "caution": "Some of these results are doubtful; see the notes after them.", "substrate": {"formula": "Cu2ZnGeTe4", "space_group": "I-4", "lattice_lengths_A": [5.994, 5.994, 11.93], "face": "(001)", "cells_in_the_ending": 2, "outer_planes_before_relaxing": "CuGe, Te₄ at 1.5 Å, Cu₂Zn₂ at 3.0 Å", "on_the_relaxed_bare_face": "each element's outermost atom lies at a depth of 0.0 Å for Ge, 0.2 Å for Te, 0.4 Å for Cu and 1.7 Å for Zn", "r2scan_rvv10_gap_without_spin_orbit_coupling_eV": 0.04, "spin_orbit_coupling_included": true, "bare_ionisation_energy_eV": 5.48}, "film": {"formula": "BiOF", "space_group": "P4/nmm", "lattice_lengths_A": [3.729, 3.729, 6.179], "face": "(001)", "cells_in_the_ending": 1, "outer_planes_before_relaxing": "F, Bi at 0.8 Å, O₂ at 2.1 Å", "on_the_relaxed_bare_face": "each element's outermost atom lies at a depth of 0.0 Å for F, 0.8 Å for Bi and 2.1 Å for O", "note": "The lattice lengths are the unstrained crystal's, and the bare levels the strained film's.", "r2scan_rvv10_gap_without_spin_orbit_coupling_eV": 3.78, "spin_orbit_coupling_included": true, "bare_ionisation_energy_eV": 7.47}, "fit": "5 cells of BiOF(001) on 2 of Cu₂ZnGeTe₄(001), with [2-10] along [110], in 71.9 Å² and 154 atoms; the film is strained by +1.7% and +1.7% in the plane and −1.6% along its normal", "values": {"valence_offset_eV": -2.8, "work_of_separation_J_per_m2": 0.44, "shortest_distance_across_A": 1.93, "interface_dipole_eV": -0.82, "alignment": "straddling (type I), with the lower conduction edge in Cu₂ZnGeTe₄ and the higher valence edge in Cu₂ZnGeTe₄"}, "standard_errors": {}, "definitions": {"valence_offset_eV": "The film's valence edge less the substrate's.", "work_of_separation_J_per_m2": "The energy to part the interface into two relaxed slabs, with the film still strained.", "shortest_distance_across_A": "The shortest distance between an atom of the substrate and one of the film.", "interface_dipole_eV": "How far joining raises the film's levels against the substrate's, from where a common vacuum level puts them."}, "search": ["the learned potential PET-MAD, with D3's dispersion, relaxed 32 placings, and has a work of separation of 0.45 J/m² for this one", "Cu₂ZnGeTe₄(001) is made neutral by a partly filled outer plane, and ends, before relaxing and in 2 cells of its face, in CuGe, Te₄ at 1.5 Å, Cu₂Zn₂ at 3.0 Å", "BiOF ends, before relaxing and in one cell of its face, in F, Bi at 0.8 Å, O₂ at 2.1 Å"], "bonding": "shortest distance across 1.93 Å (F–Ge, the film's atom first); contacts within 1.17 times their covalent radii and 0.7 Å of both atoms' shortest: F–Ge 1.4 per nm² at 1.93 Å", "structure": {"cell_A": [[5.994, 5.994, 0.0], [-5.994, 5.994, 0.0], [0.0, 0.0, 53.76]], "symbols": "Cu Ge Te Te Te Te Cu Zn Cu Zn Te Te Te Te Cu Ge Cu Ge Te Te Te Te Cu Zn Cu Zn Te Te Te Te Cu Ge Cu Ge Te Te Te Te Cu Zn Cu Zn Te Te Te Te Cu Ge Cu Ge Te Te Te Te Cu Zn Cu Zn Te Te Te Te Cu Ge F Bi O O Bi F F Bi O O Bi F F Bi O O Bi F F Bi O O Bi F F Bi O O Bi F F Bi O O Bi F F Bi O O Bi F F Bi O O Bi F F Bi O O Bi F F Bi O O Bi F F Bi O O Bi F F Bi O O Bi F F Bi O O Bi F F Bi O O Bi F F Bi O O Bi F", "substrate_atoms": 64, "positions_from_the_learned_potential_A": [[3.64, 6.53, 7.78], [1.37, 9.97, 6.65], [1.09, 2.09, 6.98], [-1.35, 10.32, 6.96], [1.43, 7.29, 6.76], [-1.07, 3.93, 6.99], [2.97, 3.02, 8.47], [0.06, 0.18, 8.47], [2.91, 8.94, 8.4], [-0.08, 5.89, 8.49], [-1.58, 1.62, 10.06], [1.46, 10.46, 9.94], [-1.52, 7.54, 9.93], [1.53, 4.44, 10.03], [0.0, 3.0, 11.51], [-3.0, 5.99, 11.51], [0.0, 8.99, 11.51], [3.0, 5.99, 11.51], [-1.43, 10.49, 13.01], [1.43, 1.49, 13.01], [-1.43, 4.5, 13.01], [1.43, 7.49, 13.01], [-0.0, 0.0, 14.49], [-3.0, 8.99, 14.49], [0.0, 5.99, 14.49], [-3.0, 3.0, 14.49], [1.49, 4.56, 15.96], [-1.49, 7.43, 15.96], [-4.5, 4.56, 15.96], [4.5, 7.43, 15.96], [3.0, 5.99, 17.47], [-0.0, 8.99, 17.47], [-3.0, 5.99, 17.47], [-0.0, 3.0, 17.47], [-4.43, 7.5, 18.98], [4.43, 4.49, 18.98], [1.56, 7.5, 18.98], [-1.56, 4.49, 18.98], [-3.0, 8.99, 20.45], [-0.0, 0.0, 20.45], [3.0, 8.99, 20.45], [0.0, 5.99, 20.45], [-1.5, 1.56, 21.93], [1.5, 10.42, 21.93], [-1.5, 7.56, 21.93], [1.5, 4.43, 21.93], [0.0, 3.0, 23.44], [-3.0, 5.99, 23.44], [0.0, 8.99, 23.44], [3.0, 5.99, 23.44], [-1.41, 10.5, 24.95], [1.46, 1.52, 24.92], [-1.47, 4.46, 24.92], [1.35, 7.43, 24.9], [-5.92, 6.0, 26.43], [-2.95, 8.92, 26.5], [-0.11, 6.01, 26.48], [2.88, 8.93, 26.4], [1.64, 4.64, 27.87], [-1.2, 7.76, 28.0], [1.37, 10.41, 27.91], [4.5, 7.45, 27.85], [-2.35, 5.53, 28.07], [-0.75, 3.87, 28.58], [1.03, 1.28, 47.11], [-3.05, 8.34, 46.26], [1.31, 3.0, 44.98], [-3.48, 6.6, 44.97], [0.63, 1.19, 43.7], [-2.67, 8.41, 42.82], [0.76, 1.2, 41.0], [-2.84, 8.39, 40.15], [1.36, 3.0, 38.87], [-3.44, 6.59, 38.88], [0.76, 1.2, 37.6], [-2.84, 8.39, 36.75], [0.5, 1.16, 34.93], [-2.86, 8.52, 34.07], [1.34, 2.97, 32.78], [-3.46, 6.6, 32.91], [0.87, 1.21, 31.51], [-3.02, 8.09, 30.77], [-1.37, 6.07, 47.11], [0.55, 7.14, 46.26], [-1.08, 7.79, 44.98], [0.12, 5.4, 44.97], [-1.77, 5.98, 43.7], [0.93, 7.21, 42.82], [-1.64, 6.0, 41.0], [0.76, 7.19, 40.15], [-1.04, 7.79, 38.87], [0.16, 5.4, 38.88], [-1.64, 5.99, 37.6], [0.76, 7.19, 36.75], [-1.38, 6.09, 34.92], [0.61, 7.19, 34.05], [-1.06, 7.82, 32.73], [0.16, 5.4, 32.73], [-1.8, 6.06, 31.51], [1.22, 7.03, 30.62], [-0.17, 9.67, 47.11], [-4.25, 4.74, 46.26], [0.12, 11.39, 44.98], [1.32, 8.99, 44.97], [-0.57, 9.58, 43.7], [-3.86, 4.81, 42.82], [-0.44, 9.59, 41.0], [-4.04, 4.8, 40.15], [0.16, 11.39, 38.87], [1.36, 8.99, 38.88], [-0.44, 9.59, 37.6], [-4.03, 4.8, 36.75], [-0.37, 9.39, 34.91], [-4.08, 4.74, 34.01], [0.15, 11.39, 32.78], [1.34, 9.0, 32.72], [-0.54, 9.71, 31.5], [-3.91, 5.1, 30.85], [3.43, 8.47, 47.11], [-0.65, 3.54, 46.26], [-2.28, 4.2, 44.98], [-1.08, 1.8, 44.97], [3.03, 8.38, 43.7], [-0.27, 3.61, 42.82], [3.16, 8.39, 41.0], [-0.44, 3.6, 40.15], [-2.24, 4.2, 38.87], [-1.04, 1.8, 38.88], [3.15, 8.39, 37.6], [-0.44, 3.6, 36.75], [3.32, 8.25, 34.91], [-0.42, 3.63, 34.01], [-2.26, 4.21, 32.78], [-1.05, 1.82, 32.72], [3.07, 8.36, 31.5], [-0.4, 3.56, 30.47], [2.23, 4.87, 47.11], [4.14, 5.94, 46.26], [2.51, 6.59, 44.98], [3.71, 4.2, 44.97], [1.83, 4.79, 43.7], [4.53, 6.01, 42.82], [1.96, 4.8, 41.0], [4.35, 6.0, 40.15], [2.56, 6.59, 38.87], [3.76, 4.2, 38.88], [1.96, 4.8, 37.6], [4.36, 5.99, 36.75], [1.94, 4.62, 34.92], [4.37, 6.17, 34.1], [2.58, 6.62, 32.78], [3.75, 4.19, 32.79], [2.0, 4.96, 31.44], [4.23, 5.66, 30.7]], "relaxed_positions_A": [[3.64, 6.53, 7.78], [1.37, 9.97, 6.65], [1.09, 2.09, 6.98], [-1.35, 10.32, 6.96], [1.43, 7.29, 6.76], [-1.07, 3.93, 6.99], [2.97, 3.02, 8.47], [0.06, 0.18, 8.47], [2.91, 8.94, 8.4], [-0.08, 5.89, 8.49], [-1.58, 1.62, 10.06], [1.46, 10.46, 9.94], [-1.52, 7.54, 9.93], [1.53, 4.44, 10.03], [0.0, 3.0, 11.51], [-3.0, 5.99, 11.51], [0.0, 8.99, 11.51], [3.0, 5.99, 11.51], [-1.43, 10.49, 13.01], [1.43, 1.49, 13.01], [-1.43, 4.5, 13.01], [1.43, 7.49, 13.01], [0.0, 0.0, 14.49], [-3.0, 8.99, 14.49], [0.0, 5.99, 14.49], [-3.0, 3.0, 14.49], [1.49, 4.56, 15.96], [-1.49, 7.43, 15.96], [-4.5, 4.56, 15.96], [4.5, 7.43, 15.96], [3.0, 5.99, 17.47], [0.0, 8.99, 17.47], [-3.0, 5.99, 17.47], [0.0, 3.0, 17.47], [-4.43, 7.5, 18.98], [4.43, 4.49, 18.98], [1.56, 7.5, 18.98], [-1.56, 4.49, 18.98], [-3.0, 8.99, 20.45], [0.0, 0.0, 20.45], [3.0, 8.99, 20.45], [0.0, 5.99, 20.45], [-1.5, 1.56, 21.93], [1.5, 10.42, 21.93], [-1.5, 7.56, 21.93], [1.5, 4.43, 21.93], [0.0, 3.0, 23.44], [-3.0, 5.99, 23.44], [0.0, 8.99, 23.44], [3.0, 5.99, 23.44], [-1.39, 10.52, 24.97], [1.45, 1.51, 24.93], [-1.47, 4.44, 24.93], [1.33, 7.41, 24.89], [-5.74, 5.89, 26.5], [-2.93, 8.89, 26.46], [-0.09, 5.99, 26.5], [2.92, 8.79, 26.39], [1.66, 4.61, 27.91], [-1.18, 7.79, 28.0], [1.52, 10.26, 27.99], [4.58, 7.36, 27.88], [-2.25, 5.52, 27.82], [-0.74, 3.81, 28.49], [1.01, 1.3, 47.1], [-3.07, 8.36, 46.26], [1.29, 3.02, 44.97], [-3.5, 6.62, 44.96], [0.6, 1.21, 43.7], [-2.69, 8.43, 42.81], [0.73, 1.22, 41.0], [-2.86, 8.41, 40.14], [1.33, 3.02, 38.87], [-3.46, 6.62, 38.87], [0.73, 1.22, 37.6], [-2.86, 8.41, 36.74], [0.53, 1.2, 34.93], [-2.9, 8.52, 34.08], [1.31, 3.0, 32.8], [-3.48, 6.63, 32.91], [0.87, 1.23, 31.52], [-3.03, 8.17, 30.81], [-1.39, 6.09, 47.1], [0.52, 7.16, 46.26], [-1.11, 7.81, 44.97], [0.09, 5.42, 44.96], [-1.79, 6.01, 43.7], [0.91, 7.23, 42.81], [-1.66, 6.02, 41.0], [0.73, 7.22, 40.14], [-1.06, 7.81, 38.87], [0.14, 5.42, 38.87], [-1.66, 6.02, 37.6], [0.74, 7.21, 36.74], [-1.43, 6.08, 34.93], [0.61, 7.2, 34.06], [-1.09, 7.85, 32.77], [0.13, 5.43, 32.74], [-1.8, 6.09, 31.51], [1.16, 7.03, 30.66], [-0.19, 9.69, 47.1], [-4.27, 4.76, 46.26], [0.09, 11.41, 44.97], [1.29, 9.01, 44.96], [-0.59, 9.6, 43.7], [-3.89, 4.83, 42.81], [-0.46, 9.61, 41.0], [-4.06, 4.82, 40.14], [0.14, 11.41, 38.87], [1.33, 9.01, 38.87], [-0.47, 9.61, 37.6], [-4.06, 4.82, 36.74], [-0.33, 9.48, 34.92], [-4.1, 4.75, 34.02], [0.14, 11.42, 32.78], [1.31, 9.02, 32.71], [-0.57, 9.71, 31.52], [-3.93, 5.21, 30.83], [3.41, 8.49, 47.1], [-0.68, 3.56, 46.26], [-2.31, 4.22, 44.97], [-1.1, 1.82, 44.96], [3.0, 8.4, 43.7], [-0.29, 3.64, 42.81], [3.13, 8.42, 41.0], [-0.46, 3.62, 40.14], [-2.26, 4.22, 38.87], [-1.06, 1.82, 38.87], [3.13, 8.41, 37.6], [-0.46, 3.62, 36.74], [3.23, 8.35, 34.91], [-0.46, 3.65, 34.01], [-2.28, 4.24, 32.76], [-1.08, 1.84, 32.72], [3.05, 8.37, 31.5], [-0.55, 3.72, 30.4], [2.21, 4.9, 47.1], [4.12, 5.96, 46.26], [2.49, 6.62, 44.97], [3.69, 4.22, 44.96], [1.8, 4.81, 43.7], [4.5, 6.03, 42.81], [1.93, 4.82, 41.0], [4.33, 6.02, 40.14], [2.53, 6.61, 38.87], [3.73, 4.22, 38.87], [1.93, 4.82, 37.6], [4.33, 6.02, 36.74], [1.89, 4.7, 34.92], [4.36, 6.17, 34.07], [2.56, 6.64, 32.8], [3.74, 4.22, 32.83], [1.97, 4.97, 31.47], [4.18, 5.7, 30.74]], "largest_force_eV_per_A": 0.067}, "notes_on_the_results": {"known_limit": "Our DFT code often warns that a k-mesh, which is shifted off Γ, lacks the crystal's symmetry. For 107 bulk crystals with that warning, the HSE06 gaps were within 0.1 eV of VASP's. Its effect on the slabs is untested. ", "warnings": ["The slab of Cu₂ZnGeTe₄ carries a field, by which its levels are put 0.13 eV higher at the interface than in its middle. The values are less sure for that.", "Cu₂ZnGeTe₄'s bare levels, and so the dipole, are those of its partly filled plane, and may be far from a real surface's. So may the line-up, where the crystals hardly bond.", "The joined cell has next to no gap in r²SCAN, so the offsets depend on how the states there are filled.", "The joined cell has rearranged, moving an atom of Cu in Cu₂ZnGeTe₄ by 1.8 Å, and another search could end elsewhere.", "Alone, the slab of Cu₂ZnGeTe₄ has rearranged, moving an atom of Cu by 1.7 Å. Its bare levels are that slab's, and the work is measured against it."]}, "run_times": ["structure search with the learned potential PET-MAD and D3 (154 atoms): 491 s on 16 vCPUs (Intel Xeon).", "r²SCAN+rVV10 potentials and edges of a bulk crystal in our DFT code, 2 runs (6 to 8 atoms): 4 to 10 s each on 16 vCPUs (AMD EPYC).", "HSE06 band edges of a bulk crystal in our DFT code, 2 runs (6 to 8 atoms): 6 to 16 s each on 16 vCPUs (AMD EPYC).", "r²SCAN+rVV10 relaxation of a slab in our DFT code, 3 runs (64 to 154 atoms): 69 to 514 s each on 16 vCPUs (AMD EPYC, Intel Xeon).", "r²SCAN+rVV10 single point of a slab in our DFT code (154 atoms): 519 s on 60 vCPUs (Intel Xeon).", "r²SCAN+rVV10 single point of a slab in our DFT code, 2 runs (64 to 90 atoms): 143 to 150 s each on 16 vCPUs (Intel Xeon)."]}